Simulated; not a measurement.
{"material": "P6₃mc GaN(11-20) on P4/nmm SnO(001)", "family": "junctions of semiconductors and insulators", "design": {"substrate": "SnO", "film": "GaN", "fit": 1}, "method": "One abrupt interface between two stoichiometric slabs in vacuum, at 0 K, with the film strained to the substrate. Each crystal was relaxed beforehand in r²SCAN+rVV10 in VASP. The learned potential PET-MAD ranked its faces and endings, and with D3 chose the arrangement, and but for a ferromagnet set the film's thinning and inner displacements and each slab's far face, which DFT holds as they are. r²SCAN+rVV10 in our DFT code (PAW, 480 eV, dipole correction) relaxed up to 6 Å on each side of the interface, and the same atoms of each slab alone, for up to three pairs of endings. The values are those of the pair with the highest work of separation less what its two cuts cost in the potential. Band edges are those of the unstrained bulk crystals in HSE06, plus any spin–orbit shift from r²SCAN in VASP, lined up by the atoms' potentials in each slab's middle, and followed to the interface along any field there.", "check_against_measurements": {"summary": "The valence offsets were compared with published measurements on 103 pairs, whatever face was measured, and the conduction offsets on 40, many of them derived from measured gaps. They were 0.91 and 0.93 eV off (root mean square). Half of the valence offsets were within 0.38 eV, but 19 missed by over 1 eV, and the worst by 3.9 eV. Sorted afterwards, those with a face that is said to be made neutral by a partly filled plane, or with a warning of a field, did no better than predicting no change, and those with a gap of over 6 eV were about 1.2 eV off. The work and the dipole are unchecked. About a fifth of the library was added after this comparison: most of its magnets, ordered alloys and semimetals, every crystal of over 24 atoms, and those with Pr, Nd or a noble gas.", "properties": {"valence offset": {"bar": "missed, with a mean error in a change of 0.92 eV, against a bar of 0.35 and 1.76 for predicting no change", "least_change_taken_as_resolved": "0.95 eV"}, "conduction offset": {"bar": "missed, with a mean error in a change of 0.70 eV, against a bar of 0.35 and 1.42 for predicting no change", "least_change_taken_as_resolved": "0.95 eV"}}}, "warnings": ["Nothing tests whether the two crystals would react, or whether this interface could be grown. Other faces, endings or oxygen contents can give very different values."], "caution": "Some of these results are doubtful; see the notes after them.", "substrate": {"formula": "SnO", "space_group": "P4/nmm", "lattice_lengths_A": [3.797, 3.797, 4.771], "face": "(001)", "cells_in_the_ending": 1, "outer_planes_before_relaxing": "Sn, O₂ at 1.2 Å, Sn at 2.3 Å", "hse06_gap_eV": 0.24, "spin_orbit_coupling_included": true, "bare_ionisation_energy_eV": 4.37, "bare_electron_affinity_eV": 4.13}, "film": {"formula": "GaN", "space_group": "P6_3mc", "lattice_lengths_A": [3.182, 3.182, 5.183], "face": "(11-20)", "cells_in_the_ending": 1, "outer_planes_before_relaxing": "Ga₂N₂, Ga₂N₂ at 1.6 Å", "hse06_gap_eV": 3.2, "spin_orbit_coupling_included": true, "bare_ionisation_energy_eV": 6.64, "bare_electron_affinity_eV": 3.45}, "fit": "1 cell of GaN(11-20) on 2 of SnO(001), with [1-100] along [110], in 28.8 Å² and 88 atoms; the film is strained by +3.6% and −2.6% in the plane and +0.1% along its normal", "values": {"valence_offset_eV": -1.08, "conduction_offset_eV": 1.88, "work_of_separation_J_per_m2": 0.8, "shortest_distance_across_A": 2.78, "interface_dipole_eV": 1.19, "alignment": "straddling (type I), with the lower conduction edge in SnO and the higher valence edge in SnO"}, "standard_errors": {}, "definitions": {"valence_offset_eV": "The film's valence edge less the substrate's.", "conduction_offset_eV": "The film's conduction edge less the substrate's.", "work_of_separation_J_per_m2": "The energy to part the interface into two relaxed slabs, with the film still strained.", "shortest_distance_across_A": "The shortest distance between an atom of the substrate and one of the film.", "interface_dipole_eV": "How far joining raises the film's levels against the substrate's, from where a common vacuum level puts them."}, "search": ["the learned potential PET-MAD, with D3's dispersion, relaxed 32 placings, and has a work of separation of 0.77 J/m² for this one", "SnO ends, before relaxing and in one cell of its face, in Sn, O₂ at 1.2 Å, Sn at 2.3 Å", "GaN ends, before relaxing and in one cell of its face, in Ga₂N₂, Ga₂N₂ at 1.6 Å"], "other_endings": [], "bonding": "shortest distance across 2.78 Å (Ga–Sn, the film's atom first); contacts within 1.17 times their covalent radii and 0.7 Å of both atoms' shortest: Ga–Sn 6.9 per nm² at 2.78 Å", "structure": {"cell_A": [[3.797, 3.797, 0.0], [-3.797, 3.797, 0.0], [0.0, 0.0, 56.0]], "symbols": "Sn O O Sn Sn O O Sn Sn O O Sn Sn O O Sn Sn O O Sn Sn O O Sn Sn O O Sn Sn O O Sn Sn O O Sn Sn O O Sn Ga Ga N N Ga Ga N N Ga Ga N N Ga Ga N N Ga Ga N N Ga Ga N N Ga Ga N N Ga Ga N N Ga Ga N N Ga Ga N N Ga Ga N N Ga Ga N N", "substrate_atoms": 40, "positions_from_the_learned_potential_A": [[-0.0, 1.9, 7.28], [3.79, 3.8, 8.44], [1.89, 1.9, 8.44], [-1.9, 3.8, 9.59], [0.0, 1.9, 12.18], [0.0, 0.0, 13.34], [1.9, 1.9, 13.34], [-1.9, 3.8, 14.49], [0.0, 1.9, 16.96], [0.0, 0.0, 18.11], [1.9, 1.9, 18.11], [-1.9, 3.8, 19.26], [0.0, 1.9, 21.73], [0.0, 0.0, 22.88], [1.9, 1.9, 22.88], [-1.9, 3.8, 24.03], [-0.02, 1.87, 26.62], [3.78, 3.8, 27.8], [1.9, 1.91, 27.74], [-1.83, 3.8, 28.9], [-0.0, 5.7, 7.28], [-0.01, 3.8, 8.44], [1.89, 5.7, 8.44], [1.89, 3.8, 9.59], [-0.0, 5.7, 12.18], [0.0, 3.8, 13.34], [-1.9, 1.9, 13.34], [1.9, 3.8, 14.49], [-0.0, 5.7, 16.96], [0.0, 3.8, 18.11], [-1.9, 1.9, 18.11], [1.9, 3.8, 19.26], [-0.0, 5.7, 21.73], [0.0, 3.8, 22.88], [-1.9, 1.9, 22.88], [1.9, 3.8, 24.03], [0.02, 5.72, 26.61], [-0.01, 3.8, 27.74], [-1.9, 1.91, 27.8], [1.89, 3.73, 28.9], [-1.18, 5.98, 48.5], [-0.29, 3.08, 48.5], [1.48, 3.61, 48.72], [-1.71, 4.22, 48.72], [-2.86, 4.1, 47.18], [1.59, 4.75, 47.18], [-0.44, 1.73, 47.14], [0.17, 6.14, 47.14], [-0.96, 6.01, 45.52], [-0.32, 2.85, 45.52], [1.45, 3.64, 45.55], [-1.74, 4.24, 45.55], [-2.85, 4.12, 43.95], [1.58, 4.74, 43.95], [-0.45, 1.73, 43.95], [0.17, 6.14, 43.95], [-0.95, 6.01, 42.36], [-0.32, 2.84, 42.36], [1.45, 3.63, 42.36], [-1.73, 4.24, 42.36], [-2.85, 4.12, 40.76], [1.58, 4.74, 40.76], [-0.45, 1.73, 40.76], [0.17, 6.14, 40.76], [-0.95, 6.01, 39.17], [-0.32, 2.84, 39.17], [1.45, 3.63, 39.17], [-1.73, 4.24, 39.17], [-2.85, 4.12, 37.58], [1.58, 4.74, 37.58], [-0.45, 1.73, 37.58], [0.17, 6.14, 37.58], [-0.95, 6.01, 35.99], [-0.32, 2.84, 35.99], [1.45, 3.63, 36.0], [-1.73, 4.24, 36.0], [-2.85, 4.11, 34.42], [1.58, 4.75, 34.42], [-0.44, 1.74, 34.4], [0.16, 6.13, 34.4], [-0.95, 5.99, 32.77], [-0.3, 2.85, 32.77], [1.46, 3.62, 32.82], [-1.73, 4.23, 32.82], [-3.01, 4.09, 31.38], [1.6, 4.9, 31.38], [-0.41, 1.74, 31.22], [0.16, 6.11, 31.21]], "relaxed_positions_A": [[-0.0, 1.9, 7.28], [3.79, 3.8, 8.44], [1.89, 1.9, 8.44], [-1.9, 3.8, 9.59], [0.0, 1.9, 12.18], [0.0, 0.0, 13.34], [1.9, 1.9, 13.34], [-1.9, 3.8, 14.49], [0.0, 1.9, 16.96], [0.0, 0.0, 18.11], [1.9, 1.9, 18.11], [-1.9, 3.8, 19.26], [0.0, 1.9, 21.73], [0.0, 0.0, 22.88], [1.9, 1.9, 22.88], [-1.9, 3.8, 24.03], [-0.02, 1.87, 26.59], [3.78, 3.79, 27.78], [1.9, 1.9, 27.69], [-1.82, 3.8, 28.88], [-0.0, 5.7, 7.28], [-0.01, 3.8, 8.44], [1.89, 5.7, 8.44], [1.89, 3.8, 9.59], [0.0, 5.7, 12.18], [0.0, 3.8, 13.34], [-1.9, 1.9, 13.34], [1.9, 3.8, 14.49], [0.0, 5.7, 16.96], [0.0, 3.8, 18.11], [-1.9, 1.9, 18.11], [1.9, 3.8, 19.26], [0.0, 5.7, 21.73], [0.0, 3.8, 22.88], [-1.9, 1.9, 22.88], [1.9, 3.8, 24.03], [0.03, 5.72, 26.59], [-0.0, 3.79, 27.69], [-1.9, 1.92, 27.78], [1.9, 3.72, 28.88], [-1.18, 5.98, 48.49], [-0.29, 3.08, 48.49], [1.47, 3.61, 48.71], [-1.72, 4.22, 48.71], [-2.86, 4.1, 47.17], [1.59, 4.76, 47.17], [-0.44, 1.73, 47.13], [0.17, 6.14, 47.13], [-0.96, 6.02, 45.51], [-0.32, 2.85, 45.51], [1.45, 3.64, 45.54], [-1.74, 4.24, 45.54], [-2.85, 4.12, 43.94], [1.58, 4.74, 43.94], [-0.45, 1.73, 43.94], [0.16, 6.14, 43.94], [-0.95, 6.02, 42.35], [-0.32, 2.85, 42.35], [1.45, 3.63, 42.35], [-1.73, 4.24, 42.35], [-2.85, 4.12, 40.76], [1.58, 4.74, 40.76], [-0.45, 1.73, 40.76], [0.16, 6.14, 40.76], [-0.95, 6.02, 39.16], [-0.32, 2.85, 39.16], [1.45, 3.63, 39.16], [-1.73, 4.24, 39.16], [-2.85, 4.12, 37.57], [1.58, 4.74, 37.57], [-0.45, 1.73, 37.57], [0.16, 6.14, 37.57], [-0.95, 6.01, 35.98], [-0.32, 2.84, 35.98], [1.45, 3.63, 35.98], [-1.73, 4.24, 35.98], [-2.85, 4.11, 34.41], [1.58, 4.75, 34.41], [-0.44, 1.74, 34.38], [0.16, 6.14, 34.38], [-0.96, 6.0, 32.76], [-0.31, 2.85, 32.76], [1.46, 3.63, 32.8], [-1.73, 4.24, 32.8], [-3.01, 4.1, 31.38], [1.6, 4.91, 31.38], [-0.42, 1.74, 31.2], [0.16, 6.12, 31.19]], "largest_force_eV_per_A": 0.058}, "notes_on_the_results": {"warnings": ["r²SCAN all but closes SnO's gap, so its edges are less sure."]}, "run_times": ["structure search with the learned potential PET-MAD and D3 (88 atoms): 124 s on 16 vCPUs (Intel Xeon).", "r²SCAN+rVV10 potentials and edges of a bulk crystal in our DFT code, 2 runs (4 atoms): 6 to 7 s each on 16 vCPUs (Intel Xeon).", "HSE06 band edges of a bulk crystal in our DFT code, 2 runs (4 atoms): 8 to 9 s each on 16 vCPUs (AMD EPYC, Intel Xeon).", "r²SCAN+rVV10 relaxation of a slab in our DFT code, 3 runs (40 to 88 atoms): 36 to 154 s each on 16 vCPUs (AMD EPYC).", "r²SCAN+rVV10 single point of a slab in our DFT code, 3 runs (40 to 88 atoms): 14 to 83 s each on 16 vCPUs (AMD EPYC, Intel Xeon)."]}